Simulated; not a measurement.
{"material": "I4₁/amd In₂S₃(001) on Ibam Ba₂ZnBi₂(011)", "family": "junctions of semiconductors and insulators", "design": {"substrate": "Ba2ZnBi2", "film": "In2S3", "fit": 1}, "method": "One abrupt interface between two stoichiometric slabs in vacuum, at 0 K, with the film strained to the substrate. Indices are on the axes of each space group's standard setting. Each crystal was relaxed beforehand in r²SCAN+rVV10 in VASP. The learned potential PET-MAD ranked its faces and endings, and with D3 chose the arrangement, and but for magnetic metals and some other magnets set the film's thinning and inner displacements and each slab's far face, which DFT holds as they are. r²SCAN+rVV10 in our DFT code (PAW, 480 eV, dipole correction) relaxed up to 6 Å on each side of the interface, and the same atoms of each slab alone, for up to three pairs of endings. The values are those of the pair with the highest work of separation less the cost of its two cuts, which is the potential's less what the bare slabs gain in DFT. Band edges are those of the unstrained bulk crystals in HSE06, plus any spin–orbit shift from r²SCAN in VASP, lined up by the atoms' potentials in each slab's middle, and followed to the interface along any field there.", "check_against_measurements": {"summary": "The valence offsets were compared with published measurements on 103 pairs, whatever face was measured, and the conduction offsets on 40, many of them derived from measured gaps. They were 0.91 and 0.93 eV off (root mean square). Half of the valence offsets were within 0.38 eV, but 19 missed by over 1 eV, and the worst by 3.9 eV. Sorted afterwards, those with a face that is said to be made neutral by a partly filled plane, or with a warning of a field, did no better than predicting no change, and those with a gap of over 6 eV were about 1.2 eV off. The work and the dipole are unchecked. About a fifth of the library was added after this comparison: most of its magnets, ordered alloys and semimetals, every crystal of over 24 atoms, and those with Pr, Nd or a noble gas.", "properties": {"valence offset": {"bar": "missed, with a mean error in a change of 0.92 eV, against a bar of 0.35 and 1.76 for predicting no change", "least_change_taken_as_resolved": "0.95 eV"}, "conduction offset": {"bar": "missed, with a mean error in a change of 0.70 eV, against a bar of 0.35 and 1.42 for predicting no change", "least_change_taken_as_resolved": "0.95 eV"}}}, "known_limit": "Our DFT code often warns that a k-mesh, which is shifted off Γ, lacks the crystal's symmetry. For 107 bulk crystals with that warning, the HSE06 gaps were within 0.1 eV of VASP's. Its effect on the slabs is untested.", "warnings": ["Spin–orbit coupling may close or invert Ba₂ZnBi₂'s gap, which these edges don't allow for, so they may be out by a few tenths of an eV.", "Only those faces of In₂S₃ that have small cells were tried, so it may have one of lower energy.", "Nothing tests how far the two crystals would react in time, or whether this interface could be grown. Other faces, endings or oxygen contents can give very different values."], "caution": "Some of these results are doubtful; see the notes after them.", "substrate": {"formula": "Ba2ZnBi2", "space_group": "Ibam", "lattice_lengths_A": [7.304, 14.387, 7.094], "face": "(011)", "cells_in_the_ending": 1, "outer_planes_before_relaxing": "BaBi, Zn at 0.9 Å, BaBi at 1.7 Å", "on_the_relaxed_bare_face": "each element's outermost atom lies at a depth of 0.0 Å for Bi, 0.3 Å for Ba and 0.5 Å for Zn", "hse06_gap_eV": 0.03, "r2scan_rvv10_gap_without_spin_orbit_coupling_eV": 0.37, "spin_orbit_coupling_included": true, "bare_ionisation_energy_eV": 3.09, "bare_electron_affinity_eV": 3.05}, "film": {"formula": "In2S3", "space_group": "I4_1/amd", "lattice_lengths_A": [7.643, 7.643, 32.488], "face": "(001)", "cells_in_the_ending": 1, "outer_planes_before_relaxing": "In₂S₄, In at 1.3 Å, In₂S₄ at 2.8 Å", "on_the_relaxed_bare_face": "each element's outermost atom lies at a depth of 0.0 Å for S and 0.5 Å for In", "note": "The lattice lengths are the unstrained crystal's, and the bare levels the strained film's.", "hse06_gap_eV": 1.93, "r2scan_rvv10_gap_without_spin_orbit_coupling_eV": 1.45, "spin_orbit_coupling_included": true, "bare_ionisation_energy_eV": 6.68, "bare_electron_affinity_eV": 4.75}, "fit": "2 cells of In₂S₃(001) on 2 of Ba₂ZnBi₂(011), with [010] along [100], in 117.2 Å² and 190 atoms; the film is strained by +4.9% and −4.4% in the plane and −0.4% along its normal", "values": {"valence_offset_eV": -2.32, "conduction_offset_eV": -0.42, "work_of_separation_J_per_m2": 0.93, "shortest_distance_across_A": 2.57, "interface_dipole_eV": 1.27, "alignment": "a broken gap (type III), with the lower conduction edge in In₂S₃ and the higher valence edge in Ba₂ZnBi₂"}, "standard_errors": {"valence_offset_eV": 0.2, "conduction_offset_eV": 0.2, "interface_dipole_eV": 0.2}, "definitions": {"valence_offset_eV": "The film's valence edge less the substrate's.", "conduction_offset_eV": "The film's conduction edge less the substrate's.", "work_of_separation_J_per_m2": "The energy to part the interface into two relaxed slabs, with the film still strained.", "shortest_distance_across_A": "The shortest distance between an atom of the substrate and one of the film.", "interface_dipole_eV": "How far joining raises the film's levels against the substrate's, from where a common vacuum level puts them.", "standard_errors": "Rough allowances for tied endings, a field in a slab, charge in r²SCAN's bands or a semimetal's gap on the k-mesh. They aren't statistical, and leave out the method's own error."}, "search": ["the learned potential PET-MAD, with D3's dispersion, relaxed 32 placings, and has a work of separation of 0.95 J/m² for this one", "Ba₂ZnBi₂ ends, before relaxing and in one cell of its face, in BaBi, Zn at 0.9 Å, BaBi at 1.7 Å", "In₂S₃ ends, before relaxing and in one cell of its face, in In₂S₄, In at 1.3 Å, In₂S₄ at 2.8 Å"], "other_endings": [], "bonding": "shortest distance across 2.57 Å (S–Zn, the film's atom first); contacts within 1.17 times their covalent radii and 0.7 Å of both atoms' shortest: S–Zn 1.7 per nm² at 2.57–2.59 Å, In–Zn 1.7 per nm² at 2.64–2.66 Å, In–Bi 1.7 per nm² at 3.04–3.10 Å, S–Ba 8.5 per nm² at 3.06–3.39 Å", "structure": {"cell_A": [[7.304, 0.0, 0.0], [0.0, 16.041, 0.0], [0.0, 0.0, 60.48]], "symbols": "Bi Ba Zn Ba Bi Bi Ba Zn Ba Bi Bi Ba Zn Ba Bi Bi Ba Zn Ba Bi Bi Ba Zn Ba Bi Bi Ba Zn Ba Bi Bi Ba Zn Ba Bi Bi Ba Zn Ba Bi Bi Ba Zn Ba Bi Bi Ba Zn Ba Bi Bi Ba Zn Ba Bi Bi Ba Zn Ba Bi Bi Ba Zn Ba Bi Bi Ba Zn Ba Bi S S In In S S In S S In In S S In S S In In S S S S In In S S In S S In In S S In S S In In S S S S In In S S In S S In In S S In S S In In S S S S In In S S In S S In In S S In S S In In S S S S In In S S In S S In In S S In S S In In S S S S In In S S In S S In In S S In S S In In S S", "substrate_atoms": 70, "positions_from_the_learned_potential_A": [[5.77, 3.57, 7.86], [2.05, 3.3, 8.16], [6.79, 5.76, 8.88], [5.77, 0.45, 9.6], [2.15, 0.1, 9.72], [1.48, 5.23, 11.06], [5.04, 4.83, 11.36], [7.27, 7.41, 12.02], [1.51, 1.92, 12.78], [5.18, 1.63, 12.92], [5.78, 6.74, 14.36], [2.14, 6.45, 14.5], [3.65, 0.96, 15.23], [5.79, 3.49, 15.96], [2.12, 3.2, 16.1], [5.18, 0.29, 17.54], [5.16, 8.02, 17.68], [3.65, 2.53, 18.41], [1.51, 5.06, 19.14], [5.18, 4.77, 19.28], [2.12, 1.86, 20.72], [5.79, 1.57, 20.86], [3.65, 4.1, 21.59], [5.79, 6.63, 22.32], [2.12, 6.34, 22.47], [5.14, 3.45, 23.9], [1.42, 3.14, 24.2], [3.67, 5.59, 24.92], [4.97, 0.14, 25.3], [5.28, 8.06, 25.63], [2.25, 4.91, 27.18], [5.83, 4.92, 27.44], [1.14, 6.85, 28.71], [3.2, 1.46, 29.01], [6.99, 1.39, 27.76], [2.12, 11.59, 7.86], [5.7, 11.32, 8.16], [3.14, 13.78, 8.88], [2.12, 8.47, 9.6], [5.8, 8.12, 9.72], [5.13, 13.25, 11.06], [1.38, 12.85, 11.36], [3.62, 15.43, 12.02], [5.16, 9.94, 12.78], [1.53, 9.65, 12.92], [2.12, 14.76, 14.36], [5.79, 14.47, 14.5], [0.0, 8.98, 15.23], [2.14, 11.51, 15.96], [5.78, 11.22, 16.1], [1.53, 8.31, 17.54], [1.51, 16.04, 17.68], [0.0, 10.55, 18.41], [5.16, 13.08, 19.14], [1.53, 12.79, 19.28], [5.78, 9.88, 20.72], [2.14, 9.59, 20.86], [0.0, 12.12, 21.59], [2.14, 14.65, 22.32], [5.78, 14.36, 22.47], [1.47, 11.58, 23.96], [5.12, 11.21, 24.09], [7.12, 13.75, 24.89], [1.68, 8.17, 25.26], [1.45, 15.91, 25.8], [5.3, 13.05, 27.0], [1.59, 12.75, 27.49], [6.08, 14.97, 28.71], [3.87, 9.34, 29.04], [7.26, 9.2, 27.87], [5.59, 7.58, 52.62], [1.57, 7.58, 52.62], [7.23, 5.58, 52.08], [7.23, 9.59, 52.08], [1.64, 11.59, 52.19], [5.51, 11.59, 52.19], [3.58, 7.58, 51.19], [7.23, 5.49, 49.57], [7.23, 9.67, 49.57], [1.82, 11.59, 49.66], [5.34, 11.59, 49.66], [3.58, 9.61, 49.63], [3.58, 5.56, 49.63], [7.23, 7.58, 48.27], [1.78, 11.59, 47.11], [5.38, 11.59, 47.11], [3.58, 9.76, 46.98], [3.58, 5.4, 46.98], [5.23, 7.58, 46.85], [1.93, 7.58, 46.85], [3.58, 9.43, 44.38], [3.58, 5.74, 44.38], [5.53, 7.58, 44.24], [1.63, 7.58, 44.24], [7.23, 5.69, 44.11], [7.23, 9.47, 44.11], [3.58, 11.59, 43.11], [5.47, 7.58, 41.58], [1.69, 7.58, 41.58], [7.23, 5.57, 41.56], [7.23, 9.59, 41.56], [1.69, 3.57, 41.55], [5.47, 3.57, 41.55], [3.58, 7.58, 40.01], [7.23, 5.46, 39.02], [7.23, 9.7, 39.02], [1.63, 11.59, 38.88], [5.53, 11.59, 38.88], [3.58, 9.74, 38.74], [3.58, 5.42, 38.74], [1.94, 3.57, 36.27], [5.23, 3.57, 36.27], [3.58, 9.41, 36.14], [3.58, 5.75, 36.14], [5.38, 7.58, 36.01], [1.78, 7.58, 36.01], [7.23, 11.66, 34.85], [3.55, 9.54, 33.55], [3.59, 5.64, 33.53], [5.41, 7.61, 33.52], [1.76, 7.55, 33.48], [7.23, 5.63, 33.29], [7.27, 9.54, 33.45], [3.61, 3.59, 32.17], [5.4, 7.59, 31.02], [1.84, 7.84, 30.86], [7.15, 5.52, 30.63], [7.15, 9.52, 30.88], [1.78, 11.47, 30.44], [5.46, 11.48, 30.66], [5.59, 15.6, 52.62], [1.57, 15.6, 52.62], [7.23, 13.6, 52.08], [7.23, 1.57, 52.08], [1.64, 3.57, 52.19], [5.51, 3.57, 52.19], [3.58, 15.6, 51.19], [7.23, 13.52, 49.57], [7.23, 1.65, 49.57], [1.82, 3.57, 49.66], [5.34, 3.57, 49.66], [3.58, 1.58, 49.63], [3.58, 13.58, 49.63], [7.23, 15.6, 48.27], [1.78, 3.57, 47.11], [5.38, 3.57, 47.11], [3.58, 1.74, 46.98], [3.58, 13.42, 46.98], [5.23, 15.6, 46.85], [1.93, 15.6, 46.85], [3.58, 1.41, 44.38], [3.58, 13.76, 44.38], [5.53, 15.6, 44.24], [1.63, 15.6, 44.24], [7.23, 13.71, 44.11], [7.23, 1.45, 44.11], [3.58, 3.57, 43.11], [5.47, 15.6, 41.58], [1.69, 15.6, 41.58], [7.23, 13.59, 41.56], [7.23, 1.57, 41.56], [1.69, 11.59, 41.55], [5.47, 11.59, 41.55], [3.58, 15.6, 40.01], [7.23, 13.48, 39.02], [7.23, 1.68, 39.02], [1.63, 3.57, 38.88], [5.53, 3.57, 38.88], [3.58, 1.72, 38.74], [3.58, 13.44, 38.74], [1.94, 11.59, 36.27], [5.23, 11.59, 36.27], [3.58, 1.39, 36.14], [3.58, 13.77, 36.14], [5.38, 15.6, 36.01], [1.78, 15.6, 36.01], [7.23, 3.63, 34.85], [3.62, 1.52, 33.55], [3.55, 13.68, 33.52], [5.4, 15.56, 33.48], [1.75, 15.67, 33.5], [7.23, 13.66, 33.28], [7.18, 1.52, 33.45], [3.56, 11.61, 32.17], [5.26, 15.88, 30.84], [1.72, 15.66, 30.99], [0.01, 13.53, 30.62], [7.23, 1.51, 30.86], [1.65, 3.45, 30.74], [5.37, 3.48, 30.41]], "relaxed_positions_A": [[5.77, 3.57, 7.86], [2.05, 3.3, 8.16], [6.79, 5.76, 8.88], [5.77, 0.45, 9.6], [2.15, 0.1, 9.72], [1.48, 5.23, 11.06], [5.04, 4.83, 11.36], [7.27, 7.41, 12.02], [1.51, 1.92, 12.78], [5.18, 1.63, 12.92], [5.78, 6.74, 14.36], [2.14, 6.45, 14.5], [3.65, 0.96, 15.23], [5.79, 3.49, 15.96], [2.12, 3.2, 16.1], [5.18, 0.29, 17.54], [5.16, 8.02, 17.68], [3.65, 2.53, 18.41], [1.51, 5.06, 19.14], [5.18, 4.77, 19.28], [2.12, 1.86, 20.72], [5.79, 1.57, 20.86], [3.65, 4.1, 21.59], [5.79, 6.63, 22.32], [2.12, 6.34, 22.47], [5.15, 3.42, 23.9], [1.43, 3.12, 24.16], [3.65, 5.53, 24.87], [4.95, 0.11, 25.31], [5.31, 8.06, 25.69], [2.26, 4.87, 27.15], [5.82, 4.91, 27.39], [1.11, 6.82, 28.66], [3.23, 1.44, 29.0], [6.97, 1.38, 27.78], [2.12, 11.59, 7.86], [5.7, 11.32, 8.16], [3.14, 13.78, 8.88], [2.12, 8.47, 9.6], [5.8, 8.12, 9.72], [5.13, 13.25, 11.06], [1.38, 12.85, 11.36], [3.62, 15.43, 12.02], [5.16, 9.94, 12.78], [1.53, 9.65, 12.92], [2.12, 14.76, 14.36], [5.79, 14.47, 14.5], [0.0, 8.98, 15.23], [2.14, 11.51, 15.96], [5.78, 11.22, 16.1], [1.53, 8.31, 17.54], [1.51, 16.04, 17.68], [0.0, 10.55, 18.41], [5.16, 13.08, 19.14], [1.53, 12.79, 19.28], [5.78, 9.88, 20.72], [2.14, 9.59, 20.86], [0.0, 12.12, 21.59], [2.14, 14.65, 22.32], [5.78, 14.36, 22.47], [1.45, 11.55, 23.96], [5.1, 11.2, 24.05], [7.09, 13.69, 24.9], [1.69, 8.14, 25.29], [1.4, 15.91, 25.8], [5.19, 13.01, 26.96], [1.58, 12.75, 27.48], [6.06, 14.91, 28.66], [3.85, 9.34, 29.05], [7.26, 9.22, 27.88], [5.58, 7.58, 52.64], [1.56, 7.58, 52.64], [7.22, 5.58, 52.1], [7.22, 9.59, 52.1], [1.63, 11.59, 52.21], [5.5, 11.59, 52.21], [3.57, 7.58, 51.21], [7.22, 5.5, 49.59], [7.22, 9.67, 49.6], [1.8, 11.6, 49.68], [5.33, 11.59, 49.68], [3.56, 9.61, 49.66], [3.57, 5.56, 49.66], [7.22, 7.59, 48.29], [1.77, 11.59, 47.14], [5.37, 11.59, 47.14], [3.57, 9.76, 47.0], [3.57, 5.4, 47.0], [5.21, 7.58, 46.87], [1.92, 7.58, 46.88], [3.57, 9.43, 44.4], [3.57, 5.74, 44.4], [5.52, 7.59, 44.26], [1.61, 7.58, 44.26], [7.22, 5.69, 44.13], [7.22, 9.47, 44.13], [3.57, 11.59, 43.14], [5.45, 7.58, 41.6], [1.68, 7.58, 41.6], [7.22, 5.58, 41.58], [7.22, 9.59, 41.59], [1.68, 3.57, 41.57], [5.45, 3.57, 41.57], [3.57, 7.58, 40.03], [7.22, 5.46, 39.04], [7.22, 9.7, 39.04], [1.61, 11.59, 38.91], [5.52, 11.59, 38.91], [3.57, 9.74, 38.76], [3.57, 5.42, 38.76], [1.92, 3.57, 36.29], [5.21, 3.57, 36.29], [3.57, 9.41, 36.16], [3.57, 5.76, 36.17], [5.37, 7.58, 36.03], [1.77, 7.58, 36.03], [7.22, 11.68, 34.84], [3.55, 9.55, 33.59], [3.58, 5.63, 33.55], [5.4, 7.61, 33.54], [1.76, 7.57, 33.49], [7.23, 5.63, 33.29], [7.25, 9.55, 33.48], [3.6, 3.58, 32.16], [5.38, 7.61, 31.05], [1.84, 7.85, 30.92], [7.15, 5.57, 30.61], [7.16, 9.52, 30.9], [1.77, 11.46, 30.45], [5.47, 11.47, 30.66], [5.58, 15.6, 52.64], [1.56, 15.6, 52.64], [7.22, 13.6, 52.1], [7.22, 1.57, 52.1], [1.63, 3.57, 52.21], [5.5, 3.57, 52.21], [3.57, 15.6, 51.21], [7.22, 13.52, 49.59], [7.22, 1.65, 49.6], [1.8, 3.57, 49.68], [5.33, 3.57, 49.68], [3.56, 1.59, 49.66], [3.57, 13.58, 49.66], [7.22, 15.61, 48.29], [1.77, 3.57, 47.14], [5.37, 3.57, 47.14], [3.57, 1.74, 47.0], [3.57, 13.42, 47.0], [5.21, 15.6, 46.87], [1.92, 15.6, 46.88], [3.57, 1.41, 44.4], [3.57, 13.76, 44.4], [5.52, 15.61, 44.26], [1.61, 15.6, 44.26], [7.22, 13.71, 44.13], [7.22, 1.45, 44.13], [3.57, 3.57, 43.14], [5.45, 15.6, 41.6], [1.68, 15.6, 41.6], [7.22, 13.6, 41.58], [7.22, 1.57, 41.59], [1.68, 11.59, 41.57], [5.45, 11.59, 41.57], [3.57, 15.6, 40.03], [7.22, 13.48, 39.04], [7.22, 1.68, 39.04], [1.61, 3.57, 38.91], [5.52, 3.57, 38.91], [3.57, 1.72, 38.76], [3.57, 13.44, 38.76], [1.92, 11.59, 36.29], [5.21, 11.59, 36.29], [3.57, 1.39, 36.16], [3.57, 13.78, 36.17], [5.37, 15.6, 36.03], [1.77, 15.6, 36.03], [7.22, 3.64, 34.85], [3.59, 1.54, 33.6], [3.53, 13.66, 33.54], [5.37, 15.57, 33.47], [1.72, 15.66, 33.52], [7.22, 13.66, 33.27], [7.17, 1.52, 33.47], [3.57, 11.6, 32.16], [5.25, 15.89, 30.89], [1.75, 15.7, 31.03], [0.03, 13.59, 30.58], [7.23, 1.5, 30.87], [1.64, 3.45, 30.71], [5.39, 3.49, 30.43]], "largest_force_eV_per_A": 0.017}, "notes_on_the_results": {"warnings": ["In r²SCAN's narrower gaps the two crystals' bands overlap, so charge that passes between them may make the offsets too small.", "The joined cell has rearranged, moving an atom of Zn in Ba₂ZnBi₂ by 2.7 Å, and another search could end elsewhere.", "Alone, the slab of Ba₂ZnBi₂ has rearranged, moving an atom of Zn by 1.7 Å. Its bare levels are that slab's, and the work is measured against it."]}, "run_times": ["structure search with the learned potential PET-MAD and D3 (190 atoms): 588 s on 16 vCPUs (AMD EPYC).", "r²SCAN+rVV10 potentials and edges of a bulk crystal in our DFT code, 2 runs (10 to 40 atoms): 13 to 16 s each on 16 vCPUs (AMD EPYC).", "HSE06 band edges of a bulk crystal in our DFT code (10 atoms): 21 s on 16 vCPUs (AMD EPYC).", "HSE06 band edges of a bulk crystal in our DFT code (40 atoms): 16 s on 60 vCPUs (AMD EPYC).", "r²SCAN+rVV10 relaxation of a slab in our DFT code, 3 runs (70 to 190 atoms): 114 to 751 s each on 16 vCPUs (AMD EPYC, Intel Xeon).", "r²SCAN+rVV10 single point of a slab in our DFT code (190 atoms): 305 s on 60 vCPUs (Intel Xeon).", "r²SCAN+rVV10 single point of a slab in our DFT code, 2 runs (70 to 120 atoms): 62 to 122 s each on 16 vCPUs (AMD EPYC, Intel Xeon)."]}